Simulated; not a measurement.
{"material": "P6₃/mmc Lu(0001) on Ia-3 Dy₂O₃(110)", "family": "metals on semiconductors and insulators", "design": {"substrate": "Dy2O3", "film": "Lu", "fit": 1}, "method": "One abrupt interface between two stoichiometric slabs in vacuum, at 0 K, with the film strained to the substrate. Indices are on the axes of each space group's standard setting. Each crystal was relaxed beforehand in r²SCAN+rVV10 in VASP. The learned potential PET-MAD ranked its faces and endings, and with D3 chose the arrangement, and but for magnetic metals and some other magnets set the film's thinning and inner displacements and each slab's far face, which DFT holds as they are. r²SCAN+rVV10 in our DFT code (PAW, 480 eV, dipole correction) relaxed up to 6 Å on each side of the interface, and the same atoms of each slab alone, for up to three pairs of endings. The values are those of the pair with the highest work of separation less the cost of its two cuts, which is the potential's less what the bare slabs gain in DFT. Band edges are those of the unstrained bulk crystals in HSE06, plus any spin–orbit shift from r²SCAN in VASP, lined up by the atoms' potentials in each slab's middle, and followed to the interface along any field there.", "check_against_measurements": {"summary": "The barriers were compared with published measurements on 249 pairs, whatever face was measured and with a pair's two barriers related by its measured gap, and were 0.45 eV off for electrons and 0.53 for holes (root mean square), with the largest misses on wide gaps. Their differences between two substrates under one metal beat predicting none, though for electrons only narrowly without the gaps of over 5 eV, but those between two metals on one substrate didn't: they were 0.44 eV off against 0.38, though 70% of those measured at 0.2 eV or more had the right sign. The works were compared with those of 62 pairs, mostly from liquid drops on ceramics or glass and then raised by 28% (the median by which the solid metals' calculated surface energies exceed their liquids' measured surface tensions), and were 0.76 J/m² too high on average, most of all on nitrides, SiC and diamond, and their differences were worse than predicting none (1.04 against 0.54 J/m²). The dipole is unchecked. Where two metals' barriers were calculated to differ by 0.65 eV or more, the measured difference was typically a third of that, so a ranking of metals is the calculation's, and may not hold in real contacts. The 25 electron barriers that were calculated at 0.6 eV or less, with 1.5 eV or more for holes, were 0.5 eV too low on average. About a fifth of the library was added after this comparison: most of its magnets, ordered alloys and semimetals, every crystal of over 24 atoms, and those with Pr, Nd or a noble gas. Eleven electron barriers with those metals, seven of them Cr's, were then 0.77 eV off, or 0.43 without Cr on BN, which was 2.2 eV too low. Three more were stopped unfinished.", "properties": {"electron barrier": {"bar": "missed, with an error in a change of substrate of 0.63 eV, against a bar of 0.40 and 1.31 for predicting no change", "least_change_taken_as_resolved": "0.65 eV"}, "hole barrier": {"bar": "missed, with an error in a change of substrate of 0.80 eV, against a bar of 0.40 and 1.71 for predicting no change", "least_change_taken_as_resolved": "0.8 eV"}}, "failed": {"a barrier's change between two metals on one substrate": "an error of 0.44 eV, against a bar of 0.40 and 0.38 for predicting no change", "work of separation": "an error in a change of 1.04 J/m², against a bar of 0.45 and 0.54 for predicting no change"}}, "known_limit": "Against measurements of liquid metals on crystals with a gap, this method's works of separation did worse than predicting no change. They are those of ideal, clean faces, and can be many times the measured ones, above all on diamond, SiC and nitrides. Where our DFT code holds a lanthanide's 4f shell in the core, it uses pslibrary's PAW files with an added f projector. That projector was set by agreement with VASP, so a repeat in VASP isn't wholly independent.", "warnings": ["The 4f electrons of Dy and Lu are held in the core, as for a trivalent atom, by pslibrary's PAW files with an added f projector that was set by agreement with VASP.", "Only those faces of Dy₂O₃ that have small cells were tried, so it may have one of lower energy.", "Nothing tests how far the two crystals would react in time, or whether this interface could be grown. Other faces, endings or oxygen contents can give very different values."], "caution": "Some of these results are doubtful; see the notes after them.", "substrate": {"formula": "Dy2O3", "space_group": "Ia-3", "lattice_lengths_A": [10.57, 10.57, 10.57], "face": "(110)", "cells_in_the_ending": 1, "outer_planes_before_relaxing": "Dy₃O₃, DyO₃ at 0.4 Å, DyO₃ at 1.9 Å, Dy₃O₂ at 2.2 Å", "on_the_relaxed_bare_face": "each element's outermost atom lies at a depth of 0.0 Å for O and 0.0 Å for Dy", "hse06_gap_eV": 5.49, "r2scan_rvv10_gap_without_spin_orbit_coupling_eV": 4.43, "spin_orbit_coupling_included": true, "bare_ionisation_energy_eV": 5.86, "bare_electron_affinity_eV": 0.37}, "film": {"formula": "Lu", "space_group": "P6_3/mmc", "lattice_lengths_A": [3.5, 3.5, 5.46], "face": "(0001)", "cells_in_the_ending": 1, "outer_planes_before_relaxing": "Lu, Lu at 2.7 Å", "note": "The lattice lengths are the unstrained crystal's, and the bare levels the strained film's.", "bare_work_function_eV": 3.63}, "fit": "15 cells of Lu(0001) on 2 of Dy₂O₃(110), with [4-510] along [1-1-1], in 158.0 Å² and 275 atoms; the film is strained by +0.7% and −1.4% in the plane and +0.2% along its normal", "values": {"electron_barrier_eV": 0.88, "hole_barrier_eV": 4.61, "work_of_separation_J_per_m2": 2.02, "shortest_distance_across_A": 2.07, "interface_dipole_eV": 2.38}, "standard_errors": {"work_of_separation_J_per_m2": 0.01, "electron_barrier_eV": 0.05, "hole_barrier_eV": 0.05, "interface_dipole_eV": 0.05, "shortest_distance_across_A": 0.01}, "definitions": {"electron_barrier_eV": "The substrate's conduction edge less the Fermi level.", "hole_barrier_eV": "The Fermi level less the substrate's valence edge.", "work_of_separation_J_per_m2": "The energy to part the interface into two relaxed slabs, with the film still strained.", "shortest_distance_across_A": "The shortest distance between an atom of the substrate and one of the film.", "interface_dipole_eV": "How far joining raises the film's levels against the substrate's, from where a common vacuum level puts them.", "standard_errors": "Rough allowances for tied endings, a field in a slab, charge in r²SCAN's bands or a semimetal's gap on the k-mesh. They aren't statistical, and leave out the method's own error."}, "search": ["the learned potential PET-MAD, with D3's dispersion, relaxed 32 placings of 2 pairs of endings, and has a work of separation of 1.95 J/m² for this one", "Dy₂O₃ ends, before relaxing and in one cell of its face, in Dy₃O₃, DyO₃ at 0.4 Å, DyO₃ at 1.9 Å, Dy₃O₂ at 2.2 Å", "Lu ends, before relaxing and in one cell of its face, in Lu, Lu at 2.7 Å", "the potential has no spin, and was given Y in place of Dy"], "other_endings": ["in the same DFT with Dy₂O₃ ending in DyO₃, Dy₃O₂ at 0.4 Å, O at 0.6 Å, Dy₃O₃ at 2.1 Å, which ranks 0.03 J/m² behind: electron barrier 0.78 eV, hole barrier 4.71 eV, dipole +2.28 eV and work of separation 1.99 J/m², with a bare ionisation energy of 6.06 eV for Dy₂O₃ and Lu–O nearest across (its joined cell's furthest atom, of Lu, moved 2.69 Å; less sure, for a field in a slab, a rearranged joined cell and a slab that may have changed form)", "another pair of endings ties with the first, in this ranking or in the potential's alone, so its values could have come first"], "bonding": "shortest distance across 2.07 Å (Lu–O, the film's atom first); contacts within 1.17 times their covalent radii and 0.7 Å of both atoms' shortest: Lu–O 7.6 per nm² at 2.07–2.19 Å, Lu–Dy 4.4 per nm² at 3.22–3.49 Å", "structure": {"cell_A": [[9.154, 0.0, 0.0], [3.051, 17.26, 0.0], [0.0, 0.0, 44.8]], "symbols": "O Dy O O Dy Dy O O Dy O Dy O O O Dy Dy O O O Dy O Dy O O Dy Dy O O Dy O Dy O O O Dy Dy O O O Dy O Dy O O Dy Dy O O Dy O Dy O O O Dy Dy O O O Dy O Dy O O Dy Dy O O Dy O Dy O O O Dy Dy O O O Dy O Dy O O Dy Dy O O Dy O Dy O O O Dy Dy O O O Dy O Dy O O Dy Dy O O Dy O Dy O O O Dy Dy O O O Dy O Dy O O Dy Dy O O Dy O Dy O O O Dy Dy O O O Dy O Dy O O Dy Dy O O Dy O Dy O O O Dy Dy O O O Dy O Dy O O Dy Dy O O Dy O Dy O O O Dy Dy O O O Dy O Dy O O Dy Dy O O Dy O Dy O O O Dy Dy O O O Dy Lu Lu Lu Lu Lu Lu Lu Lu Lu Lu Lu Lu Lu Lu Lu Lu Lu Lu Lu Lu Lu Lu Lu Lu Lu Lu Lu Lu Lu Lu Lu Lu Lu Lu Lu Lu Lu Lu Lu Lu Lu Lu Lu Lu Lu Lu Lu Lu Lu Lu Lu Lu Lu Lu Lu Lu Lu Lu Lu Lu Lu Lu Lu Lu Lu Lu Lu Lu Lu Lu Lu Lu Lu Lu Lu", "substrate_atoms": 200, "positions_from_the_learned_potential_A": [[0.85, 4.25, 7.1], [4.31, 0.21, 7.29], [3.82, 2.33, 7.16], [6.64, 5.92, 7.32], [1.54, 2.22, 7.47], [4.6, 6.52, 7.5], [2.44, 6.97, 7.36], [8.49, 1.95, 7.67], [7.91, 4.16, 7.64], [2.26, 0.02, 7.71], [1.72, 5.34, 8.81], [5.24, 7.82, 9.05], [5.24, 0.81, 9.11], [4.03, 5.22, 9.09], [4.4, 2.99, 9.2], [7.44, 7.25, 9.12], [6.59, 3.38, 9.35], [2.08, 3.1, 9.39], [8.69, 5.39, 9.35], [7.47, 1.25, 9.45], [8.42, 8.53, 10.76], [4.37, 6.62, 10.88], [2.05, 6.43, 10.84], [8.69, 2.31, 11.03], [7.64, 4.32, 11.1], [7.62, 17.26, 11.11], [6.58, 6.33, 11.16], [4.05, 2.21, 11.33], [1.73, 2.02, 11.33], [6.84, 0.07, 11.42], [7.82, 7.41, 12.73], [6.58, 3.23, 12.8], [4.05, 5.57, 12.81], [8.68, 5.25, 12.89], [1.72, 5.67, 12.97], [7.82, 1.36, 12.97], [2.05, 3.46, 13.04], [10.01, 7.83, 13.12], [0.85, 0.8, 13.13], [4.38, 3.38, 13.21], [3.9, 8.62, 14.51], [7.43, 4.45, 14.59], [6.83, 6.71, 14.6], [3.78, 1.84, 14.75], [4.58, 6.47, 14.83], [1.53, 2.16, 14.83], [8.43, 2.48, 14.92], [2.32, 6.24, 15.07], [1.72, 8.49, 15.08], [5.25, 4.32, 15.15], [7.82, 0.94, 16.46], [2.2, 3.51, 16.54], [8.3, 5.11, 16.55], [1.0, 0.86, 16.63], [7.43, 7.27, 16.7], [4.38, 2.96, 16.7], [9.63, 7.7, 16.78], [5.11, 7.37, 16.86], [5.63, 1.09, 16.87], [1.33, 5.53, 16.94], [5.38, 4.23, 18.25], [1.33, 2.3, 18.33], [8.16, 2.11, 18.34], [2.58, 6.61, 18.48], [4.58, 0.0, 18.57], [7.63, 4.32, 18.57], [3.53, 2.02, 18.66], [7.1, 6.52, 18.8], [4.77, 6.33, 18.81], [9.88, 4.4, 18.89], [4.76, 3.1, 20.19], [9.63, 7.54, 20.33], [1.0, 1.28, 20.32], [5.62, 0.95, 20.41], [7.82, 1.35, 20.4], [1.71, 5.67, 20.42], [5.11, 7.74, 20.59], [6.96, 3.53, 20.64], [3.89, 5.1, 20.64], [7.43, 7.67, 20.68], [0.8, 4.34, 22.08], [4.39, 0.13, 22.1], [3.79, 2.41, 22.16], [6.86, 6.14, 22.35], [1.53, 2.16, 22.32], [4.57, 6.43, 22.33], [2.34, 6.78, 22.42], [8.43, 1.92, 22.53], [7.79, 4.14, 22.58], [2.21, 0.04, 22.63], [1.69, 5.26, 23.93], [5.17, 7.68, 24.14], [5.21, 0.81, 24.21], [3.93, 5.17, 24.18], [4.35, 2.98, 24.22], [7.46, 7.29, 24.2], [6.58, 3.33, 24.29], [2.05, 3.01, 24.43], [8.66, 5.31, 24.8], [7.44, 1.11, 24.27], [6.96, 12.88, 7.1], [10.41, 8.84, 7.29], [9.93, 10.96, 7.16], [3.59, 14.55, 7.32], [7.64, 10.85, 7.47], [10.71, 15.15, 7.5], [8.55, 15.6, 7.36], [5.44, 10.58, 7.67], [4.86, 12.79, 7.64], [8.37, 8.65, 7.71], [7.82, 13.97, 8.81], [11.35, 16.45, 9.05], [2.19, 9.44, 9.11], [10.14, 13.85, 9.09], [10.5, 11.62, 9.2], [4.39, 15.88, 9.12], [3.54, 12.01, 9.35], [8.18, 11.73, 9.39], [5.64, 14.02, 9.35], [4.41, 9.89, 9.45], [5.37, 17.16, 10.76], [10.47, 15.25, 10.88], [8.15, 15.06, 10.84], [5.64, 10.94, 11.03], [4.59, 12.95, 11.1], [10.67, 8.63, 11.11], [3.53, 14.96, 11.16], [10.15, 10.84, 11.33], [7.83, 10.65, 11.33], [3.79, 8.7, 11.42], [4.77, 16.04, 12.73], [3.53, 11.86, 12.8], [10.15, 14.2, 12.81], [5.63, 13.88, 12.89], [7.82, 14.3, 12.97], [4.77, 9.99, 12.97], [8.16, 12.09, 13.04], [6.95, 16.46, 13.12], [6.95, 9.44, 13.13], [10.48, 12.01, 13.21], [10.01, 17.25, 14.51], [4.38, 13.08, 14.59], [3.78, 15.34, 14.6], [9.88, 10.47, 14.75], [10.68, 15.1, 14.83], [7.63, 10.79, 14.83], [5.38, 11.11, 14.92], [8.43, 14.87, 15.07], [7.82, 17.12, 15.08], [11.35, 12.95, 15.15], [4.77, 9.57, 16.46], [8.3, 12.14, 16.54], [5.25, 13.74, 16.55], [7.1, 9.49, 16.63], [4.38, 15.9, 16.7], [10.48, 11.59, 16.7], [6.58, 16.33, 16.78], [11.21, 16.0, 16.86], [2.58, 9.72, 16.87], [7.43, 14.16, 16.94], [2.32, 12.86, 18.25], [7.43, 10.93, 18.33], [5.11, 10.74, 18.34], [8.68, 15.24, 18.48], [10.68, 8.63, 18.57], [4.58, 12.95, 18.57], [9.63, 10.65, 18.66], [4.05, 15.15, 18.8], [10.88, 14.96, 18.81], [6.83, 13.03, 18.89], [10.87, 11.72, 20.18], [6.59, 16.2, 20.32], [7.1, 9.85, 20.31], [2.57, 9.55, 20.41], [4.76, 9.96, 20.39], [7.82, 14.3, 20.42], [11.21, 16.42, 20.54], [3.9, 12.13, 20.6], [10.01, 13.74, 20.63], [4.39, 16.34, 20.63], [6.96, 12.95, 22.03], [10.47, 8.75, 22.1], [9.87, 11.0, 22.09], [3.8, 14.83, 22.22], [7.62, 10.78, 22.31], [10.67, 15.09, 22.29], [8.43, 15.44, 22.41], [5.38, 10.53, 22.51], [4.77, 12.82, 22.49], [8.28, 8.61, 22.69], [7.77, 13.92, 23.95], [11.35, 16.32, 24.1], [2.11, 9.46, 24.16], [10.09, 13.83, 24.08], [10.51, 11.66, 24.13], [4.42, 15.98, 24.09], [3.6, 11.99, 24.2], [8.15, 11.68, 24.34], [5.53, 14.03, 24.34], [4.34, 9.78, 24.26], [5.38, 13.9, 37.7], [6.04, 12.01, 35.06], [5.37, 13.89, 32.34], [6.03, 12.03, 29.34], [4.56, 12.96, 25.95], [2.94, 0.09, 37.7], [6.65, 15.46, 35.06], [2.93, 0.08, 32.34], [6.5, 15.47, 29.91], [4.99, 16.39, 27.38], [8.63, 15.05, 37.7], [9.29, 13.16, 35.06], [8.63, 15.04, 32.34], [9.21, 13.09, 29.92], [7.82, 14.27, 27.45], [3.55, 3.54, 37.7], [4.21, 1.65, 35.06], [3.54, 3.54, 32.34], [4.12, 1.58, 29.21], [1.59, 2.3, 26.36], [6.19, 1.24, 37.7], [9.9, 16.61, 35.06], [6.19, 1.23, 32.34], [9.66, 16.41, 29.5], [4.85, 0.06, 26.19], [11.89, 16.2, 37.7], [3.39, 14.31, 35.06], [11.88, 16.19, 32.34], [3.25, 14.28, 29.25], [10.67, 15.05, 25.79], [4.16, 7.0, 37.7], [4.82, 5.1, 35.06], [4.15, 6.99, 32.34], [4.97, 5.24, 29.22], [4.27, 6.57, 25.83], [6.8, 4.69, 37.7], [7.46, 2.8, 35.06], [6.8, 4.69, 32.34], [7.42, 2.9, 29.61], [7.24, 4.11, 26.17], [9.44, 2.39, 37.7], [0.95, 0.5, 35.06], [9.44, 2.38, 32.34], [0.86, 0.59, 29.82], [8.09, 0.79, 27.42], [4.77, 10.45, 37.7], [5.43, 8.56, 35.06], [4.76, 10.44, 32.34], [5.52, 8.54, 29.95], [4.38, 9.85, 27.5], [7.41, 8.15, 37.7], [8.07, 6.25, 35.06], [7.41, 8.14, 32.34], [8.22, 6.21, 29.77], [7.04, 7.76, 27.43], [10.05, 5.84, 37.7], [1.56, 3.95, 35.06], [10.05, 5.84, 32.34], [1.57, 3.95, 29.49], [9.73, 5.93, 26.89], [8.02, 11.6, 37.7], [8.68, 9.71, 35.06], [8.02, 11.59, 32.34], [8.79, 9.71, 29.38], [7.61, 10.95, 26.25], [10.66, 9.3, 37.7], [2.17, 7.4, 35.06], [10.66, 9.29, 32.34], [2.34, 7.49, 29.31], [10.56, 8.87, 26.14], [11.28, 12.75, 37.7], [2.78, 10.86, 35.06], [11.27, 12.74, 32.34], [2.81, 10.83, 29.94], [10.65, 11.96, 27.5]], "relaxed_positions_A": [[0.85, 4.25, 7.1], [4.31, 0.21, 7.29], [3.82, 2.33, 7.16], [6.64, 5.92, 7.32], [1.54, 2.22, 7.47], [4.6, 6.52, 7.5], [2.44, 6.97, 7.36], [8.49, 1.95, 7.67], [7.91, 4.16, 7.64], [2.26, 0.02, 7.71], [1.72, 5.34, 8.81], [5.24, 7.82, 9.05], [5.24, 0.81, 9.11], [4.03, 5.22, 9.09], [4.4, 2.99, 9.2], [7.44, 7.25, 9.12], [6.59, 3.38, 9.35], [2.08, 3.1, 9.39], [8.69, 5.39, 9.35], [7.47, 1.25, 9.45], [8.42, 8.53, 10.76], [4.37, 6.62, 10.88], [2.05, 6.43, 10.84], [8.69, 2.31, 11.03], [7.64, 4.32, 11.1], [7.62, 17.26, 11.11], [6.58, 6.33, 11.16], [4.05, 2.21, 11.33], [1.73, 2.02, 11.33], [6.84, 0.07, 11.42], [7.82, 7.41, 12.73], [6.58, 3.23, 12.8], [4.05, 5.57, 12.81], [8.68, 5.25, 12.89], [1.72, 5.67, 12.97], [7.82, 1.36, 12.97], [2.05, 3.46, 13.04], [10.01, 7.83, 13.12], [0.85, 0.8, 13.13], [4.38, 3.38, 13.21], [3.9, 8.62, 14.51], [7.43, 4.45, 14.59], [6.83, 6.71, 14.6], [3.78, 1.84, 14.75], [4.58, 6.47, 14.83], [1.53, 2.16, 14.83], [8.43, 2.48, 14.92], [2.32, 6.24, 15.07], [1.72, 8.49, 15.08], [5.25, 4.32, 15.15], [7.82, 0.94, 16.46], [2.2, 3.51, 16.54], [8.3, 5.11, 16.55], [1.0, 0.86, 16.63], [7.43, 7.27, 16.7], [4.38, 2.96, 16.7], [9.63, 7.7, 16.78], [5.11, 7.37, 16.86], [5.63, 1.09, 16.87], [1.33, 5.53, 16.94], [5.38, 4.23, 18.25], [1.33, 2.3, 18.33], [8.16, 2.11, 18.34], [2.58, 6.61, 18.48], [4.58, 0.0, 18.57], [7.63, 4.32, 18.57], [3.53, 2.02, 18.66], [7.1, 6.52, 18.8], [4.77, 6.33, 18.81], [9.88, 4.4, 18.89], [4.77, 3.09, 20.2], [9.62, 7.55, 20.28], [1.01, 1.29, 20.3], [5.62, 0.94, 20.39], [7.82, 1.35, 20.41], [1.71, 5.68, 20.43], [5.1, 7.75, 20.53], [6.95, 3.52, 20.59], [3.88, 5.1, 20.59], [7.42, 7.69, 20.68], [0.83, 4.33, 22.04], [4.41, 0.14, 22.13], [3.82, 2.42, 22.15], [6.83, 6.16, 22.25], [1.54, 2.17, 22.35], [4.54, 6.43, 22.31], [2.31, 6.78, 22.37], [8.45, 1.93, 22.49], [7.8, 4.17, 22.55], [2.21, 0.03, 22.6], [1.64, 5.29, 23.92], [5.13, 7.68, 24.08], [5.23, 0.84, 24.19], [3.92, 5.2, 24.14], [4.38, 3.01, 24.22], [7.44, 7.28, 24.15], [6.59, 3.33, 24.21], [2.08, 3.08, 24.39], [8.54, 5.27, 24.46], [7.47, 1.11, 24.22], [6.96, 12.88, 7.1], [10.41, 8.84, 7.29], [9.93, 10.96, 7.16], [3.59, 14.55, 7.32], [7.64, 10.85, 7.47], [10.71, 15.15, 7.5], [8.55, 15.6, 7.36], [5.44, 10.58, 7.67], [4.86, 12.79, 7.64], [8.37, 8.65, 7.71], [7.82, 13.97, 8.81], [11.35, 16.45, 9.05], [2.19, 9.44, 9.11], [10.14, 13.85, 9.09], [10.5, 11.62, 9.2], [4.39, 15.88, 9.12], [3.54, 12.01, 9.35], [8.18, 11.73, 9.39], [5.64, 14.02, 9.35], [4.41, 9.89, 9.45], [5.37, 17.16, 10.76], [10.47, 15.25, 10.88], [8.15, 15.06, 10.84], [5.64, 10.94, 11.03], [4.59, 12.95, 11.1], [10.67, 8.63, 11.11], [3.53, 14.96, 11.16], [10.15, 10.84, 11.33], [7.83, 10.65, 11.33], [3.79, 8.7, 11.42], [4.77, 16.04, 12.73], [3.53, 11.86, 12.8], [10.15, 14.2, 12.81], [5.63, 13.88, 12.89], [7.82, 14.3, 12.97], [4.77, 9.99, 12.97], [8.16, 12.09, 13.04], [6.95, 16.46, 13.12], [6.95, 9.44, 13.13], [10.48, 12.01, 13.21], [10.01, 17.25, 14.51], [4.38, 13.08, 14.59], [3.78, 15.34, 14.6], [9.88, 10.47, 14.75], [10.68, 15.1, 14.83], [7.63, 10.79, 14.83], [5.38, 11.11, 14.92], [8.43, 14.87, 15.07], [7.82, 17.12, 15.08], [11.35, 12.95, 15.15], [4.77, 9.57, 16.46], [8.3, 12.14, 16.54], [5.25, 13.74, 16.55], [7.1, 9.49, 16.63], [4.38, 15.9, 16.7], [10.48, 11.59, 16.7], [6.58, 16.33, 16.78], [11.21, 16.0, 16.86], [2.58, 9.72, 16.87], [7.43, 14.16, 16.94], [2.32, 12.86, 18.25], [7.43, 10.93, 18.33], [5.11, 10.74, 18.34], [8.68, 15.24, 18.48], [10.68, 8.63, 18.57], [4.58, 12.95, 18.57], [9.63, 10.65, 18.66], [4.05, 15.15, 18.8], [10.88, 14.96, 18.81], [6.83, 13.03, 18.89], [10.87, 11.72, 20.2], [6.59, 16.2, 20.3], [7.09, 9.87, 20.28], [2.56, 9.55, 20.38], [4.76, 9.97, 20.42], [7.83, 14.31, 20.45], [11.22, 16.42, 20.5], [3.89, 12.13, 20.57], [10.01, 13.75, 20.6], [4.39, 16.35, 20.65], [6.97, 12.96, 22.02], [10.46, 8.76, 22.12], [9.86, 11.0, 22.07], [3.81, 14.85, 22.2], [7.62, 10.78, 22.32], [10.68, 15.1, 22.29], [8.43, 15.43, 22.39], [5.37, 10.54, 22.49], [4.77, 12.83, 22.49], [8.26, 8.61, 22.63], [7.77, 13.92, 23.97], [11.37, 16.29, 24.1], [2.09, 9.47, 24.13], [10.08, 13.86, 24.04], [10.52, 11.69, 24.13], [4.46, 15.97, 24.11], [3.59, 12.0, 24.14], [8.13, 11.68, 24.31], [5.5, 13.99, 24.34], [4.31, 9.77, 24.24], [5.47, 13.95, 37.79], [6.13, 12.06, 35.15], [5.46, 13.94, 32.43], [6.07, 12.02, 29.33], [4.51, 12.9, 25.9], [3.03, 0.14, 37.79], [6.74, 15.51, 35.15], [3.02, 0.13, 32.43], [6.54, 15.5, 29.97], [5.06, 16.5, 27.39], [8.72, 15.1, 37.79], [9.38, 13.21, 35.15], [8.72, 15.09, 32.43], [9.26, 13.15, 30.01], [7.84, 14.28, 27.45], [3.64, 3.59, 37.79], [4.3, 1.7, 35.15], [3.63, 3.58, 32.43], [4.15, 1.59, 29.22], [1.6, 2.42, 26.29], [6.28, 1.29, 37.79], [9.99, 16.66, 35.15], [6.28, 1.28, 32.43], [9.72, 16.44, 29.49], [4.89, 0.08, 26.12], [11.98, 16.25, 37.79], [3.48, 14.36, 35.15], [11.97, 16.24, 32.43], [3.3, 14.3, 29.19], [10.68, 15.03, 25.76], [4.25, 7.04, 37.79], [4.91, 5.15, 35.15], [4.24, 7.04, 32.43], [5.01, 5.24, 29.18], [4.32, 6.57, 25.76], [6.89, 4.74, 37.79], [7.55, 2.85, 35.15], [6.89, 4.73, 32.43], [7.5, 2.93, 29.68], [7.42, 4.19, 25.98], [9.54, 2.44, 37.79], [1.04, 0.55, 35.15], [9.53, 2.43, 32.43], [0.86, 0.58, 29.93], [8.13, 0.82, 27.35], [4.86, 10.5, 37.79], [5.52, 8.6, 35.15], [4.85, 10.49, 32.43], [5.61, 8.57, 30.0], [4.39, 9.81, 27.49], [7.5, 8.19, 37.79], [8.16, 6.3, 35.15], [7.5, 8.19, 32.43], [8.27, 6.26, 29.88], [7.21, 7.79, 27.38], [10.15, 5.89, 37.79], [1.65, 4.0, 35.15], [10.14, 5.88, 32.43], [1.66, 3.94, 29.64], [10.04, 5.91, 27.14], [8.11, 11.65, 37.79], [8.77, 9.75, 35.15], [8.11, 11.64, 32.43], [8.85, 9.74, 29.44], [7.62, 10.97, 26.2], [10.76, 9.34, 37.79], [2.26, 7.45, 35.15], [10.75, 9.34, 32.43], [2.41, 7.55, 29.44], [10.57, 8.87, 26.08], [11.37, 12.8, 37.79], [2.87, 10.9, 35.15], [11.36, 12.79, 32.43], [2.9, 10.9, 30.01], [10.61, 11.92, 27.51]], "largest_force_eV_per_A": 0.044}, "notes_on_the_results": {"warnings": ["The joined cell has rearranged, moving an atom of Lu in Lu by 2.4 Å, and another search could end elsewhere.", "In the joined cell, through much of the slab of Lu, some distances between neighbours have changed by about 0.3 Å beyond any strain, so it may no longer have the structure that is named."]}, "run_times": ["structure search with the learned potential PET-MAD and D3 (275 atoms): 637 s on 16 vCPUs (AMD EPYC).", "r²SCAN+rVV10 potentials and edges of a bulk crystal in our DFT code (40 atoms): 9 s on 16 vCPUs (AMD EPYC).", "HSE06 band edges of a bulk crystal in our DFT code (40 atoms): 116 s on 60 vCPUs (AMD EPYC).", "r²SCAN+rVV10 relaxation of a slab in our DFT code, 6 runs (75 to 275 atoms): 533 to 24,540 s each on 16 vCPUs (Intel Xeon).", "r²SCAN+rVV10 single point of a slab in our DFT code, 2 runs (275 atoms): 2,133 to 3,661 s each on 60 vCPUs (AMD EPYC, Intel Xeon).", "r²SCAN+rVV10 relaxation of a slab in our DFT code, 2 runs (200 atoms): 218 to 232 s each on 16 vCPUs (AMD EPYC).", "r²SCAN+rVV10 single point of a slab in our DFT code, 2 runs (200 atoms): 262 to 337 s each on 16 vCPUs (AMD EPYC, Intel Xeon).", "r²SCAN+rVV10 single point of a slab in our DFT code (75 atoms): 263 s on 16 vCPUs (Intel Xeon)."]}